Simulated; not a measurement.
{"film": "amorphous In–W oxide (In:W = 14:1)", "defect": "one H in an oxygen vacancy", "series": "Single H atoms in oxygen vacancies in amorphous In–W oxide (In:W = 14:1), from site to site", "method": "Plane-wave PAW DFT in our DFT code, at the one k-point (¼, ¼, ¼) and at the film's own fixed lattice. r²SCAN found the structures, with the middle of a smooth cutoff at 330 eV in the searches and then at 540 eV. HSE06, DD-PBE0 and HISS are single points at those structures, at 510 eV. DD-PBE0 has 1/ε∞ = 0.24 of exact exchange, by the film's calculated ε∞, and HISS is a double range-separated hybrid. An even number of electrons was relaxed without spin, and then tested for a lower magnetic state in r²SCAN, but in the hybrids' single points only at saddles with a narrow gap, and where W has about a fifth or more of r²SCAN's highest filled level. \"HSE06, relaxed\" is no single point, but has each structure converged again in HSE06. At each charge DFT relaxed starting structures about the site, and for a full shell that stayed there a learned potential proposed more. The lowest form at the site was taken, which needn't be the lowest in the cell. Where hops were searched, it then settled, step by step, into any lower minimum that it reaches with its electrons kept, either over less than 0.2 eV or, if that minimum is no hop away, by a way no higher than its lowest hop. Values are for the settled form unless they say otherwise. No search was made for single electrons on one or two W ions, which r²SCAN may not hold. Only forms with the H on metal were searched, and a hydroxyl beside trapped electrons may lie lower, as one did by 1.1 eV in r²SCAN in a cell of amorphous SnO₂. Further electrons count as the defect's if a metal within 4.2 Å of the H has a good share of them, so their trap may be a new bond beside it. Some starts at −1 moved metals, an O or the H by 1 to 3 Å to make room for one, and how fast such a form arises is unknown. The learned potential followed up only the first round of those starts, and only where that gave a new or lower form. A hop moves an O or H by over 1.5 Å to another site, or changes what an H is bonded to. It keeps any trapped electrons at every minimum and saddle on its way, and in r²SCAN has a barrier back of at least 0.15 eV. Its barrier is r²SCAN's highest saddle over the start, with no zero-point energy or correction for images. Where it has several, those within 0.1 eV of that one were tested too, and some lower ones, as where its prefactor is large. Its rate adds the waiting time over any of them that lengthens the wait by a quarter or more in some method. An untested one may still be the slowest. A rate is along that one way, and counts no time in any minimum but the start. A hop's end may fall further. A single hop may be undone, so these aren't the activation energies of diffusion. Climbing-image nudged elastic bands (NEBs) ran towards the likeliest neighbouring minima. A saddle was sought at each hump, and any that converged was relaxed down both sides, until saddles, or NEBs with no hump, joined the two ends, or a few rounds had run. The lowest hops found are given, with each sort of end in turn. Rates are from harmonic transition-state theory with quantum modes and no thermal expansion, times Skodje and Truhlar's tunnelling factor for a parabolic barrier. A prefactor is one saddle's rate divided by exp(−barrier/kT), so it includes the zero-point energy, which the barrier leaves out. Every method's rate has r²SCAN's prefactor, in which any other mode within 15 cm⁻¹ of zero counts as 15. The modes are the whole cell's, at the lower cutoff. Structures and charges are r²SCAN's. A metal counts as bonded to O and to H within 2.65 and 2.45 Å for In and 2.55 and 2.25 Å for W. A bond to O is broken or made if it passes that by 0.15 Å on both sides. Coordinates are in Å from the O, the vacant site, the H or the middle of two H.", "film's_making": "The film is modelled by 6 cubic and periodic cells of 156 atoms, with no surface and no hydrogen of their own. They're fully oxidised (In at +3, W at +6), so no cation dopes them, and they have no carriers. A learned potential cooled each from a melt, at 30 K/ps from 1,900 to 700 K, at no pressure. Its cations began mixed at random, and cells so small can't show whether they would separate. 1 more of this film's cells was dropped for beginning to crystallise. r²SCAN relaxed the cells to zero pressure, though a cube keeps a shear stress, mostly of 1 to 2 GPa, and aged them: it put a vacancy (neutral, and +2) or a proton at each O, or a hydride beside each metal atom, relaxed, undid that and relaxed again, and kept forms that were over 0.04 eV lower with no O–O or metal–metal bond. A wider search can still find lower ones. A sputtered or ALD film isn't made so, and its structure may differ.", "known_errors": "A random sample of defects was repeated, across some tens of amorphous oxides of In or Sn with various other cations. At the same structures, 55 r²SCAN barriers differed in VASP by 0.04 eV (root mean square; 5% of their mean). Against the RPA at the same structures, 227 barriers differed by 14% of their mean in r²SCAN, 8% in HSE06, 7% in DD-PBE0 and 18% in HISS (root mean squares). On average r²SCAN's were 7% lower, and HISS's 7% higher. The following tests are of the same methods in amorphous In–Ga–Zn oxides, and not in this film. At 34 sites r²SCAN's search was repeated with twice the effort and another seed. Of their 50 lowest barriers, 37 stayed within 0.05 eV. The rest moved by a median of 24%, and three several-fold, mostly as the defect began in another form. At the full cutoff and with opposite finite differences, 12 hops' r²SCAN prefactors moved by 0.08 of a decade (root mean square; 20%), but the harmonic approximation itself wasn't tested. Converged again in cells eight times as large, in r²SCAN at the lower cutoff, 61 barriers moved by 0.10 eV (root mean square; 12% of their mean), and most where the defect rearranges the film widely. Nine more had saddles whose filled level lay over r²SCAN's conduction edge or within 0.3 eV of it, and at least four of those ionised. Even with their electrons kept at the defect, the nine fell by 25% on average (17% in HSE06 at those structures), and two by over 75%.", "lab_check": "Nothing that this method gives for defects in this film has been checked against measurements. Against six measured amorphous oxides with Sn or Mg, HSE06's gaps were on average 31% too narrow, and HISS's and DD-PBE0's 12 and 15% off (root mean squares). What follows is of the same method in oxides of In, Ga and Zn alone. We found no measured barrier or rate that is known to be this defect's, so these values are unchecked. Models of films' anneals and transistors' drift that were built on like calculations have missed their tests against measurements.", "cell": {"atoms": "In56 W4 O96", "side_Å": 12.72, "film's_density_g/cm³": 7.04}, "site": "cell 1, site 107 (W3), an O that was chosen at random, apart from its cell's others", "charges": [{"charge": "+1", "start": {"vacant_O_site_in_the_perfect_film": {"its_metals_(and_how_many_O_each_has)": "W at 1.86 Å (5 O), W at 2.28 Å (6 O), W at 2.34 Å (6 O)", "Bader_charge_e": -1.19, "electron's_potential_energy_over_the_mean_at_O_eV": -0.74}, "hydrogen_is": "H on metal", "hydrogen": [{"nearest_O_Å": 2.248, "its_metals": "W at 1.79 Å (4 O), W at 2.09 Å (5 O)", "Bader_charge_e": -0.45}]}, "search": "36 relaxations at neighbouring places, 13 NEBs and 17 saddles", "ionising": "It can give electrons to the conduction band, as it becomes a hydroxyl. In r²SCAN the lowest such way found has its top 1.49 eV over the start. That is only an upper bound, and has no rate, since the band lies well over its true edge at this k-point.", "hops": [{"hop": "the O about the H rearrange", "saddles_on_the_way": 1, "H_moves_Å": [1.29], "film's_change": {"furthest_move": "O by 2.28 Å", "move_over_0.5_Å": "7 O and 1 W", "bonds_broken": "3 In–O", "bonds_made": "5 In–O and 1 W–O"}, "saddle": {"its_unstable_mode_moves_most": "O", "hydrogen": [{"nearest_O_Å": 2.216, "its_metals": "W at 1.77 Å (5 O), W at 2.14 Å (5 O)", "Bader_charge_e": -0.44}], "moving_O's_metals": "W at 1.83 Å (5 O), W at 2.39 Å (5 O), In at 2.65 Å (5 O)", "atoms_within_3.5_Å_of_the_moving_O_xyz": "O 0.00 0.00 0.00; W 0.98 -1.01 -1.16; H 0.70 -2.14 0.63; W -0.22 -1.38 1.94; O 1.18 -0.33 2.32; O 2.53 -0.66 -0.33; In 1.19 2.27 0.67; O -1.73 -0.41 2.03; O -1.02 -1.49 -2.00; O -0.76 2.44 1.20; O 1.26 -0.17 -2.68", "imaginary_wavenumber_cm⁻¹": 119}, "end": {"hydrogen_is": "H on metal", "hydrogen": [{"nearest_O_Å": 2.333, "its_metals": "W at 1.80 Å (5 O)", "Bader_charge_e": -0.45}]}, "end_over_the_start_eV": {"r²SCAN": 0.08, "HSE06": 0.05, "DD-PBE0": 0.06, "HISS": -0.02, "HSE06, relaxed": 0.09}, "barrier_eV": {"r²SCAN": 0.58, "HSE06": 0.67, "DD-PBE0": 0.66, "HISS": 0.77, "HSE06, relaxed": 0.69}, "barrier's_range_across_methods": {"eV": 0.2, "percent_of_their_mean": 29}, "zero-point_change_eV": -0.04, "rates": {"100 °C": {"prefactor_THz": 78.0, "log10_of_the_rate_per_second": {"r²SCAN": 6.1, "HSE06": 4.9, "DD-PBE0": 5.0, "HISS": 3.4, "HSE06, relaxed": 4.5}, "range_in_decades": 2.7, "H's_rate_over_D's": 0.9}, "250 °C": {"prefactor_THz": 73.0, "log10_of_the_rate_per_second": {"r²SCAN": 8.3, "HSE06": 7.5, "DD-PBE0": 7.5, "HISS": 6.4, "HSE06, relaxed": 7.2}, "range_in_decades": 1.9, "H's_rate_over_D's": 0.9}, "400 °C": {"prefactor_THz": 71.0, "log10_of_the_rate_per_second": {"r²SCAN": 9.5, "HSE06": 8.9, "DD-PBE0": 8.9, "HISS": 8.1, "HSE06, relaxed": 8.7}, "range_in_decades": 1.5, "H's_rate_over_D's": 1.0}}}]}], "note_on_the_runs": "A run of rough relaxations has up to four, with the time of all and the steps of the longest.", "run_times": ["rough r²SCAN relaxations of a search, in our DFT code, 9 runs (156 atoms): 551 to 995 s each on 4 vCPUs (AMD EPYC).", "rough r²SCAN bands, with their saddles and descents, in our DFT code, 13 runs (156 atoms): 196 to 3,355 s each on 4 vCPUs (AMD EPYC).", "r²SCAN saddle search and single point, in our DFT code, 2 runs (156 atoms): 538 to 1,015 s each on 8 vCPUs (AMD EPYC 9755).", "single points in HSE06, DD-PBE0, HISS, with the search for lower states, in our DFT code, 2 runs (156 atoms): 42 to 52 s each on one H100.", "HSE06 saddle search and single point, in our DFT code (156 atoms): 32 s on one H100.", "r²SCAN relaxation and single point, in our DFT code (156 atoms): 359 s on 8 vCPUs (AMD EPYC 9755).", "HSE06 relaxation and single point, in our DFT code (156 atoms): 24 s on one H100.", "the whole cell's rough r²SCAN force constants, by finite differences, in our DFT code, 2 runs (156 atoms): 153 to 154 s each on one H100."]}